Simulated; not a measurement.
{"title": "A surface atom desorbs with its end groups (the surface: bare monoclinic HfO₂(-111); the earlier steps: 4 × HF on one Hf; what leaves with it: F₄; the atom: Hf)", "sort": "a surface atom desorbs with its end groups", "series": [{"series": "A surface atom desorbs with its end groups (the earlier steps: 4 × HF on one cation; what leaves with it: F₄)", "what_changes": "the surface and its site", "here": "bare monoclinic HfO₂(-111); Hf"}, {"series": "A surface atom desorbs with its end groups (the surface: bare monoclinic HfO₂(-111); the earlier steps: 4 × HX on one Hf; what leaves with it: X₄; the atom: Hf)", "what_changes": "the halogen X", "here": "F"}], "method": "The structures were to be converged with r²SCAN+rVV10 on a slab, in the DFT code, after any search for them with a learned potential.", "no_result": "The step wasn't searched, since the product of the earlier step *HfF₂ + *O + HF(g) → *HfF₂–F + *O–H rearranged as it relaxed. ", "run_times": ["search for the lowest product with the learned potential PET-MAD and D3(BJ), 4 runs (110 to 114 atoms): 292 to 527 s each on 16 vCPUs (AMD EPYC, Intel Xeon).", "r²SCAN+rVV10 relaxation, with the learned potential PET-MAD choosing the steps, 10 runs (108 to 114 atoms): 45 to 284 s each on 16 vCPUs (AMD EPYC).", "r²SCAN+rVV10 single point, with a search for lower electronic states, 10 runs (108 to 114 atoms): 79 to 150 s each on 16 vCPUs (AMD EPYC).", "r²SCAN+rVV10 relaxation of a molecule in the DFT code, with the learned potential PET-MAD choosing the steps (2 atoms): 11 s on 8 vCPUs (AMD EPYC).", "r²SCAN+rVV10 single point of a molecule in the DFT code, with a search for lower electronic states (2 atoms): 17 s on 8 vCPUs (AMD EPYC)."]}